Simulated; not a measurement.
{"property": "ideal tensile strength", "host": "RuAl", "host_structure": "B2", "load": "tension along [1 1 1]", "series": ["Ideal strengths of B2 RuAl", "The ideal strength of B2 crystals in tension along [1 1 1]"], "definition": "The crystal is stretched along [1 1 1], which is z, with its atoms and the other five stresses relaxed. The x axis is along [1 -1 0]. The ideal strength is the first peak of the true stress against the engineering strain, along a path that keeps the cell's periodicity and the symmetry that the load leaves. It is an upper bound for a crystal with no defects, and real ones usually fail far below it.", "method": "r²SCAN, PBEsol and RPBE each relaxed the crystal and followed its own path, in VASP 6.6.1 (a patched build), in a cell of 2 atoms with 5,488 k-points and Methfessel–Paxton smearing of 0.2 eV. All values are from plane waves to 600 eV and the PAW datasets Ru_sv_GW and Al. Stresses were corrected for the basis's Pulay stress. An optimiser of ours relaxed whatever the load's symmetry leaves free, until what was left should change the stress by about 1% or 0.02 GPa, though a point, even the peak, can be some 6% high where the crystal is about to give way. The highest point was then nudged, within that symmetry, and relaxed again more tightly. A fall of under 2% or 0.12 GPa isn't counted as a peak. The peak is the highest calculated point, so its strain can be off by half a step, and its stress can be about 2% low. The runs had no spin. r²SCAN's path was tested near its highest stress, and further back if it was unstable there. The test took the phonons by finite displacements (Phonopy), at the 16 wavevectors of a supercell of 32 atoms with 200 k-points, and long waves in every direction from the elastic constants under that stress. It misses instabilities at other wavevectors, and any that has healed by that strain. Wavevectors are in the conventional cell's reciprocal vectors. There is no spin–orbit coupling, zero-point motion or temperature.", "known_errors": "On the cases calculated so far, the main method missed its check against published measurements, most of them taken from abstracts or at second hand: the limit in tension should be at least the strength of the best whiskers, nanowires and sheets, and was 2.4 times that at the median of 31 axes. But it was over 10% below in 5, mostly fcc metals along [1 1 0], whose measurements are themselves doubtful. Over all, the order was right in 84% of the pairs whose measurements differ by over 30%. In a sample of cases, a finer k-mesh with less smearing moved most peaks by under 1%, but several metals' by up to 7%. Where a curve pauses, the mesh can also decide whether that pause counts as the first peak, and so change the value severalfold. Single points in a second code, our DFT code, on the same structures gave most peak stresses within 2%, and all over 1 GPa within 6%. A metal's first slope is less certain than its peak. ", "doubts": ["Some of these results are doubtful; see the notes after them."], "peak_stress_GPa": {"r2SCAN": 24.7, "PBEsol": 24.3, "RPBE": 21.0}, "agreement": "The methods span 3.7 GPa, or 16% of their mean size.", "strain_at_the_peak_percent": {"r2SCAN": 17.5, "PBEsol": 17.5, "RPBE": 17.5}, "how_the_path_ends": {"r2SCAN, PBEsol and RPBE": "The stress passes through a smooth peak."}, "earlier_instability": "In r²SCAN the path becomes unstable at about 14.0% strain and 23.8 GPa, which is 97% of its highest stress, by a soft phonon at q = (0, 0.5, 0.5). Beyond that the crystal would leave this path. It may fail there, or turn into a less symmetric form that carries more, which wasn't followed.", "peak_stress_over_modulus_under_this_load_r2SCAN": 0.074, "unstrained_crystal": {"space_group": "Pm-3m (221)", "conventional_cell_to_which_the_indices_refer": {"r2SCAN": {"a_ang": 2.981}, "PBEsol": {"a_ang": 2.977}, "RPBE": {"a_ang": 3.02}}, "modulus_under_this_load_from_the_elastic_constants_r2SCAN_GPa": 335, "the_same_from_a_parabola_through_the_path's_first_three_points_r2SCAN_GPa": 332, "structure_r2SCAN": {"cell_ang": [[2.108, 1.217, 1.721], [-2.108, 1.217, 1.721], [0.0, -2.434, 1.721]], "atoms_ang": ["Ru 0.000 0.000 0.000", "Al 0.000 0.000 2.582"]}}, "path_r2SCAN": {"columns": ["strain_percent", "stress_GPa", "energy_meV_per_atom", "volume_change_percent", "strain_along_x_percent", "strain_along_y_percent", "the_Ru–Al_bond_that_stretches_most_ang"], "rows": ["0.0 | 0.01 | 0.0 | 0.0 | 0.0 | 0.0 | 2.582", "1.0 | 3.2 | 1.3 | 0.5 | -0.3 | -0.3 | 2.607", "2.5 | 7.44 | 7.9 | 1.2 | -0.6 | -0.6 | 2.646", "5.0 | 13.3 | 29.0 | 2.4 | -1.2 | -1.2 | 2.711", "7.5 | 17.7 | 60.2 | 3.6 | -1.8 | -1.8 | 2.775", "10.0 | 21.0 | 98.7 | 4.8 | -2.4 | -2.4 | 2.84", "12.5 | 23.1 | 141.8 | 5.8 | -3.0 | -3.0 | 2.904", "15.0 | 24.3 | 187.7 | 6.8 | -3.6 | -3.6 | 2.969", "17.5 | 24.7 | 234.5 | 7.7 | -4.2 | -4.2 | 3.033", "20.0 | 24.5 | 280.8 | 8.6 | -4.9 | -4.9 | 3.098", "22.5 | 24.3 | 326.1 | 9.4 | -5.5 | -5.5 | 3.162", "25.0 | 24.4 | 370.8 | 10.3 | -6.0 | -6.0 | 3.227", "27.5 | 24.3 | 415.1 | 11.2 | -6.6 | -6.6 | 3.292", "30.0 | 24.0 | 458.3 | 12.0 | -7.2 | -7.2 | 3.356"]}, "tests_of_stability_r2SCAN": {"columns": ["strain_percent", "lowest_phonon", "stiffness_of_the_softest_long_wave_GPa"], "rows": ["10.0 | 2.59 THz at q = (0, 0.5, 0.5) | 56.2", "12.5 | 1.86 THz at q = (0, 0.5, 0.5) | 40.2", "15.0 | 1.48i THz at q = (0, 0.5, 0.5) | 24.8"]}, "path_PBEsol_strain_percent_and_stress_GPa": "0.0 0.0; 1.0 3.2; 2.5 7.44; 5.0 13.2; 7.5 17.6; 10.0 20.7; 12.5 22.9; 15.0 24.1; 17.5 24.3; 20.0 24.0; 22.5 23.9; 25.0 24.1; 27.5 24.0; 30.0 23.7", "path_RPBE_strain_percent_and_stress_GPa": "0.0 0.01; 1.0 2.83; 2.5 6.57; 5.0 11.7; 7.5 15.5; 10.0 18.1; 12.5 19.9; 15.0 20.8; 17.5 21.0; 20.0 20.6; 22.5 20.6; 25.0 20.7; 27.5 20.7; 30.0 20.4", "at_the_highest_stress_r2SCAN": {"space_group": "R-3m (166)", "stresses_xx_yy_zz_yz_xz_xy_GPa_tension_positive": [0.0, 0.0, 24.7, 0.0, 0.0, 0.0], "bonds_in_the_cell_with_their_lengths_unstrained_and_here_ang": ["2 Ru–Al: 2.58 to 3.03", "3 Ru–Ru: 2.98 to 3.09", "3 Al–Al: 2.98 to 3.09", "6 Ru–Al: 2.58 to 2.54"], "structure": {"cell_ang": [[2.018, 1.165, 2.022], [-2.018, 1.165, 2.022], [0.0, -2.331, 2.022]], "atoms_ang": ["Ru 0.000 0.000 0.000", "Al 0.000 0.000 3.033"]}}, "notes_on_the_results": {"doubts": ["At the highest stress, r²SCAN has a state with moments of up to 0.26 μB that is 2.2 meV an atom lower. On the same structure its stress is about 24.6 GPa, against 24.7 without spin."]}, "run_times": ["r²SCAN relaxation of the crystal, in VASP (2 atoms): 242 s on 16 vCPUs (AMD EPYC).", "r²SCAN relaxations along the path, in VASP (2 atoms): 552 s on 16 vCPUs (AMD EPYC).", "r²SCAN single point at the peak, and a trial of moments, in VASP (2 atoms): 86 s on 16 vCPUs (Intel Xeon).", "r²SCAN phonons and stiffness of the unstrained crystal, in VASP (32 atoms): 1,253 s on 32 vCPUs (AMD EPYC).", "r²SCAN phonons and stiffness of the strained crystal, in VASP, 3 runs (32 atoms): 2,828 to 3,776 s each on 32 vCPUs (AMD EPYC, Intel Xeon).", "PBEsol relaxation of the crystal, in VASP (2 atoms): 28 s on 16 vCPUs (AMD EPYC).", "PBEsol relaxations along the path, in VASP (2 atoms): 248 s on 16 vCPUs (AMD EPYC).", "RPBE relaxation of the crystal, in VASP (2 atoms): 31 s on 16 vCPUs (AMD EPYC).", "RPBE relaxations along the path, in VASP (2 atoms): 244 s on 16 vCPUs (AMD EPYC)."]}